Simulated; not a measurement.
{"material": "P6₃/mmc Ti₂GaN(0001) on Cmcm CaPtO₃(110)", "family": "metals on semiconductors and insulators", "design": {"substrate": "CaPtO3", "film": "Ti2GaN", "fit": 1}, "method": "One abrupt interface between two stoichiometric slabs in vacuum, at 0 K, with the film strained to the substrate. Indices are on the axes of each space group's standard setting. Each crystal was relaxed beforehand in r²SCAN+rVV10 in VASP. The learned potential PET-MAD ranked its faces and endings, and with D3 chose the arrangement, and but for magnetic metals and some other magnets set the film's thinning and inner displacements and each slab's far face, which DFT holds as they are. r²SCAN+rVV10 in our DFT code (PAW, 480 eV, dipole correction) relaxed up to 6 Å on each side of the interface, and the same atoms of each slab alone, for up to three pairs of endings. The values are those of the pair with the highest work of separation less the cost of its two cuts, which is the potential's less what the bare slabs gain in DFT. Band edges are those of the unstrained bulk crystals in HSE06, plus any spin–orbit shift from r²SCAN in VASP, lined up by the atoms' potentials in each slab's middle, and followed to the interface along any field there.", "check_against_measurements": {"summary": "The barriers were compared with published measurements on 249 pairs, whatever face was measured and with a pair's two barriers related by its measured gap, and were 0.45 eV off for electrons and 0.53 for holes (root mean square), with the largest misses on wide gaps. Their differences between two substrates under one metal beat predicting none, though for electrons only narrowly without the gaps of over 5 eV, but those between two metals on one substrate didn't: they were 0.44 eV off against 0.38, though 70% of those measured at 0.2 eV or more had the right sign. The works were compared with those of 62 pairs, mostly from liquid drops on ceramics or glass and then raised by 28% (the median by which the solid metals' calculated surface energies exceed their liquids' measured surface tensions), and were 0.76 J/m² too high on average, most of all on nitrides, SiC and diamond, and their differences were worse than predicting none (1.04 against 0.54 J/m²). The dipole is unchecked. Where two metals' barriers were calculated to differ by 0.65 eV or more, the measured difference was typically a third of that, so a ranking of metals is the calculation's, and may not hold in real contacts. The 25 electron barriers that were calculated at 0.6 eV or less, with 1.5 eV or more for holes, were 0.5 eV too low on average. About a fifth of the library was added after this comparison: most of its magnets, ordered alloys and semimetals, every crystal of over 24 atoms, and those with Pr, Nd or a noble gas. Eleven electron barriers with those metals, seven of them Cr's, were then 0.77 eV off, or 0.43 without Cr on BN, which was 2.2 eV too low. Three more were stopped unfinished.", "properties": {"electron barrier": {"bar": "missed, with an error in a change of substrate of 0.63 eV, against a bar of 0.40 and 1.31 for predicting no change", "least_change_taken_as_resolved": "0.65 eV"}, "hole barrier": {"bar": "missed, with an error in a change of substrate of 0.80 eV, against a bar of 0.40 and 1.71 for predicting no change", "least_change_taken_as_resolved": "0.8 eV"}}, "failed": {"a barrier's change between two metals on one substrate": "an error of 0.44 eV, against a bar of 0.40 and 0.38 for predicting no change", "work of separation": "an error in a change of 1.04 J/m², against a bar of 0.45 and 0.54 for predicting no change"}}, "known_limit": "Against measurements of liquid metals on crystals with a gap, this method's works of separation did worse than predicting no change. They are those of ideal, clean faces, and can be many times the measured ones, above all on diamond, SiC and nitrides. Our DFT code often warns that a k-mesh, which is shifted off Γ, lacks the crystal's symmetry. For 107 bulk crystals with that warning, the HSE06 gaps were within 0.1 eV of VASP's. Its effect on the slabs is untested.", "warnings": ["Nothing tests how far the two crystals would react in time, or whether this interface could be grown. Other faces, endings or oxygen contents can give very different values."], "caution": "Some of these results are doubtful; see the notes after them.", "substrate": {"formula": "CaPtO3", "space_group": "Cmcm", "lattice_lengths_A": [3.142, 9.849, 7.357], "face": "(110)", "cells_in_the_ending": 1, "outer_planes_before_relaxing": "O₂, Ca at 0.4 Å, Pt₂O at 1.0 Å, O at 1.4 Å", "on_the_relaxed_bare_face": "each element's outermost atom lies at a depth of 0.0 Å for O, 0.4 Å for Ca and 1.1 Å for Pt", "hse06_gap_eV": 3.11, "r2scan_rvv10_gap_without_spin_orbit_coupling_eV": 1.64, "spin_orbit_coupling_included": true, "bare_ionisation_energy_eV": 6.28, "bare_electron_affinity_eV": 3.17}, "film": {"formula": "Ti2GaN", "space_group": "P6_3/mmc", "lattice_lengths_A": [2.993, 2.993, 13.243], "face": "(0001)", "cells_in_the_ending": 1, "outer_planes_before_relaxing": "Ti, N at 1.2 Å, Ti at 2.3 Å", "on_the_relaxed_bare_face": "each element's outermost atom lies at a depth of 0.0 Å for Ti, 1.1 Å for N and 4.5 Å for Ga", "note": "The lattice lengths are the unstrained crystal's, and the bare levels the strained film's.", "bare_work_function_eV": 4.85}, "fit": "10 cells of Ti₂GaN(0001) on 2 of CaPtO₃(110), with [1-100] along [1-10], in 76.1 Å² and 240 atoms; the film is strained by −0.3% and −1.7% in the plane and +0.7% along its normal", "values": {"electron_barrier_eV": 2.13, "hole_barrier_eV": 0.98, "work_of_separation_J_per_m2": 6.35, "shortest_distance_across_A": 1.93, "interface_dipole_eV": -0.45}, "standard_errors": {}, "definitions": {"electron_barrier_eV": "The substrate's conduction edge less the Fermi level.", "hole_barrier_eV": "The Fermi level less the substrate's valence edge.", "work_of_separation_J_per_m2": "The energy to part the interface into two relaxed slabs, with the film still strained.", "shortest_distance_across_A": "The shortest distance between an atom of the substrate and one of the film.", "interface_dipole_eV": "How far joining raises the film's levels against the substrate's, from where a common vacuum level puts them."}, "search": ["the learned potential PET-MAD, with D3's dispersion, relaxed 64 placings of 4 pairs of endings, and has a work of separation of 6.89 J/m² for this one", "CaPtO₃ ends, before relaxing and in one cell of its face, in O₂, Ca at 0.4 Å, Pt₂O at 1.0 Å, O at 1.4 Å", "Ti₂GaN ends, before relaxing and in one cell of its face, in Ti, N at 1.2 Å, Ti at 2.3 Å"], "other_endings": ["in the same DFT with CaPtO₃ ending in O, O at 0.8 Å, Ca at 1.1 Å, Pt₂O at 1.8 Å (the cut goes through a plane of O₂, and leaves it partly filled, with O), which ranks 0.52 J/m² behind: electron barrier 2.18 eV, hole barrier 0.93 eV, dipole −0.99 eV and work of separation 6.00 J/m², with a bare ionisation energy of 6.76 eV for CaPtO₃ and Ti–O nearest across (its joined cell's furthest atom, of O, moved 1.89 Å; less sure, for charge in r²SCAN's own bands, states deep in a bare slab's gap, a rearranged joined cell and the start of a reaction or of mixing)"], "bonding": "shortest distance across 1.93 Å (Ti–O, the film's atom first); contacts within 1.17 times their covalent radii and 0.7 Å of both atoms' shortest: Ti–O 23.7 per nm² at 1.93–2.35 Å, Ti–Pt 5.3 per nm² at 2.47–2.67 Å, Ti–Ca 1.3 per nm² at 2.99 Å", "structure": {"cell_A": [[5.169, 0.0, 0.0], [0.0, 14.714, 0.0], [0.0, 0.0, 50.4]], "symbols": "O O Ca O Pt Pt O Ca O O O O Ca O Pt Pt O Ca O O O O Ca O Pt Pt O Ca O O O O Ca O Pt Pt O Ca O O O O Ca O Pt Pt O Ca O O O O Ca O Pt Pt O Ca O O O O Ca O Pt Pt O Ca O O O O Ca O Pt Pt O Ca O O O O Ca O Pt Pt O Ca O O O O Ca O Pt Pt O Ca O O O O Ca O Pt Pt O Ca O O O O Ca O Pt Pt O Ca O O O O Ca O Pt Pt O Ca O O O O Ca O Pt Pt O Ca O O O O Ca O Pt Pt O Ca O O O O Ca O Pt Pt O Ca O O Ga Ti N Ti Ga Ti N Ti Ga Ti N Ti Ga Ti N Ti Ga Ti N Ti Ga Ti N Ti Ga Ti N Ti Ga Ti N Ti Ga Ti N Ti Ga Ti N Ti Ga Ti N Ti Ga Ti N Ti Ga Ti N Ti Ga Ti N Ti Ga Ti N Ti Ga Ti N Ti Ga Ti N Ti Ga Ti N Ti Ga Ti N Ti Ga Ti N Ti", "substrate_atoms": 160, "positions_from_the_learned_potential_A": [[3.3, 7.21, 7.18], [3.29, 3.85, 7.18], [4.43, 1.85, 7.6], [1.18, 5.52, 7.9], [1.82, 3.72, 8.36], [1.82, 14.68, 8.36], [2.48, 1.85, 8.65], [4.24, 5.53, 8.63], [5.12, 0.32, 9.4], [5.12, 3.36, 9.4], [2.25, 7.06, 10.28], [2.25, 3.98, 10.28], [3.47, 1.84, 10.64], [4.98, 5.52, 10.95], [0.56, 3.68, 11.32], [0.56, 14.71, 11.32], [1.33, 1.84, 11.59], [2.97, 5.52, 12.01], [4.04, 0.35, 12.43], [4.04, 3.33, 12.43], [1.29, 7.01, 13.2], [1.29, 4.03, 13.2], [2.44, 1.84, 13.57], [4.0, 5.52, 14.06], [4.77, 3.68, 14.31], [4.77, 0.0, 14.31], [0.38, 1.84, 14.56], [1.94, 5.52, 15.06], [3.09, 0.35, 15.42], [3.09, 3.33, 15.42], [0.34, 7.01, 16.2], [0.34, 4.03, 16.2], [1.49, 1.84, 16.56], [3.04, 5.52, 17.06], [3.82, 3.68, 17.31], [3.82, 0.0, 17.31], [4.6, 1.84, 17.56], [0.99, 5.52, 18.05], [2.13, 0.35, 18.42], [2.13, 3.33, 18.42], [4.55, 7.01, 19.19], [4.55, 4.03, 19.19], [0.53, 1.84, 19.56], [2.09, 5.52, 20.05], [2.86, 3.68, 20.3], [2.86, 0.0, 20.3], [3.64, 1.84, 20.55], [0.03, 5.52, 21.05], [1.18, 0.35, 21.41], [1.18, 3.33, 21.41], [3.6, 7.01, 22.18], [3.6, 4.03, 22.18], [4.74, 1.84, 22.55], [1.13, 5.52, 23.05], [1.91, 3.68, 23.29], [1.91, 0.0, 23.29], [2.69, 1.84, 23.54], [4.24, 5.52, 24.04], [0.22, 0.35, 24.4], [0.22, 3.33, 24.4], [2.67, 7.0, 25.14], [2.67, 4.02, 25.14], [3.76, 1.88, 25.55], [0.33, 5.52, 25.95], [1.0, 3.67, 26.33], [0.87, 0.03, 26.34], [1.69, 1.82, 26.63], [3.51, 5.5, 26.92], [4.28, 0.36, 27.29], [4.47, 3.34, 27.31], [1.91, 7.09, 28.02], [1.89, 4.02, 28.12], [3.02, 2.02, 28.51], [4.73, 5.65, 29.06], [0.29, 4.14, 30.27], [5.1, 14.27, 29.67], [0.58, 0.93, 31.0], [2.5, 5.64, 29.47], [3.28, 14.14, 30.97], [3.12, 2.3, 31.01], [3.3, 14.56, 7.18], [3.29, 11.2, 7.18], [4.43, 9.21, 7.6], [1.18, 12.88, 7.9], [1.82, 11.08, 8.36], [1.82, 7.33, 8.36], [2.48, 9.2, 8.65], [4.24, 12.88, 8.63], [5.12, 7.68, 9.4], [5.12, 10.72, 9.4], [2.25, 14.42, 10.28], [2.25, 11.33, 10.28], [3.47, 9.2, 10.64], [4.98, 12.87, 10.95], [0.56, 11.04, 11.32], [0.56, 7.36, 11.32], [1.33, 9.2, 11.59], [2.97, 12.87, 12.01], [4.04, 7.7, 12.43], [4.04, 10.69, 12.43], [1.29, 14.37, 13.2], [1.29, 11.38, 13.2], [2.44, 9.2, 13.57], [4.0, 12.87, 14.06], [4.77, 11.04, 14.31], [4.77, 7.36, 14.31], [0.38, 9.2, 14.56], [1.94, 12.87, 15.06], [3.09, 7.7, 15.42], [3.09, 10.69, 15.42], [0.34, 14.37, 16.2], [0.34, 11.38, 16.2], [1.49, 9.2, 16.56], [3.04, 12.87, 17.06], [3.82, 11.04, 17.31], [3.82, 7.36, 17.31], [4.6, 9.2, 17.56], [0.99, 12.87, 18.05], [2.13, 7.7, 18.42], [2.13, 10.69, 18.42], [4.55, 14.37, 19.19], [4.55, 11.38, 19.19], [0.53, 9.2, 19.56], [2.09, 12.87, 20.05], [2.86, 11.04, 20.3], [2.86, 7.36, 20.3], [3.64, 9.2, 20.55], [0.03, 12.87, 21.05], [1.18, 7.7, 21.41], [1.18, 10.69, 21.41], [3.6, 14.37, 22.18], [3.6, 11.38, 22.18], [4.74, 9.2, 22.55], [1.13, 12.87, 23.05], [1.91, 11.04, 23.29], [1.91, 7.36, 23.29], [2.69, 9.2, 23.54], [4.24, 12.87, 24.04], [0.22, 7.7, 24.4], [0.22, 10.69, 24.4], [2.59, 14.39, 25.18], [2.59, 11.37, 25.17], [3.78, 9.15, 25.52], [0.18, 12.87, 26.0], [0.87, 10.98, 26.32], [1.0, 7.37, 26.28], [1.71, 9.2, 26.52], [3.29, 12.89, 26.79], [4.52, 7.74, 27.34], [4.27, 10.63, 27.23], [1.48, 14.46, 28.32], [1.46, 11.07, 28.31], [2.94, 9.07, 28.46], [4.44, 12.71, 28.73], [5.08, 11.1, 29.63], [0.14, 7.33, 29.9], [0.47, 9.46, 30.8], [2.3, 12.73, 29.48], [3.02, 8.29, 31.0], [3.26, 11.17, 30.91], [3.11, 5.28, 43.22], [3.98, 6.76, 41.05], [4.85, 5.29, 39.89], [3.13, 5.29, 38.72], [3.99, 6.76, 36.58], [3.1, 5.3, 34.44], [4.81, 5.31, 33.3], [3.95, 6.82, 32.08], [3.11, 8.22, 43.22], [3.98, 9.7, 41.05], [4.85, 8.23, 39.89], [3.13, 8.23, 38.72], [3.99, 9.7, 36.58], [3.1, 8.24, 34.44], [4.82, 8.22, 33.28], [3.96, 9.67, 32.1], [0.53, 6.75, 43.22], [1.4, 8.23, 41.05], [2.26, 6.76, 39.89], [0.54, 6.76, 38.72], [1.4, 8.23, 36.58], [0.51, 6.77, 34.45], [2.24, 6.77, 33.31], [1.41, 8.2, 32.07], [3.11, 11.17, 43.22], [3.98, 12.64, 41.05], [4.85, 11.17, 39.89], [3.13, 11.17, 38.72], [3.99, 12.65, 36.58], [3.16, 11.17, 34.41], [4.88, 11.15, 33.25], [4.04, 12.64, 32.11], [0.53, 9.7, 43.22], [1.4, 11.17, 41.05], [2.26, 9.7, 39.89], [0.54, 9.7, 38.72], [1.4, 11.17, 36.58], [0.54, 9.7, 34.42], [2.25, 9.7, 33.27], [1.43, 11.14, 32.08], [3.11, 14.11, 43.22], [3.98, 0.87, 41.05], [4.85, 14.11, 39.89], [3.13, 14.12, 38.72], [3.99, 0.87, 36.58], [3.16, 14.1, 34.43], [4.89, 14.12, 33.28], [3.99, 0.9, 32.15], [0.53, 12.64, 43.22], [1.4, 14.11, 41.05], [2.26, 12.64, 39.89], [0.54, 12.64, 38.72], [1.4, 14.12, 36.58], [0.58, 12.63, 34.41], [2.31, 12.63, 33.25], [1.43, 14.16, 32.12], [3.11, 2.34, 43.22], [3.98, 3.81, 41.05], [4.85, 2.34, 39.89], [3.13, 2.34, 38.72], [3.99, 3.82, 36.58], [3.1, 2.35, 34.44], [4.84, 2.37, 33.29], [3.95, 3.77, 32.12], [0.53, 0.87, 43.22], [1.4, 2.34, 41.05], [2.26, 0.87, 39.89], [0.54, 0.87, 38.72], [1.4, 2.35, 36.58], [0.55, 0.88, 34.43], [2.27, 0.88, 33.3], [1.43, 2.37, 31.99], [0.53, 3.81, 43.22], [1.4, 5.28, 41.05], [2.26, 3.81, 39.89], [0.54, 3.82, 38.72], [1.4, 5.29, 36.58], [0.51, 3.82, 34.45], [2.22, 3.82, 33.29], [1.32, 5.28, 32.21]], "relaxed_positions_A": [[3.3, 7.21, 7.18], [3.29, 3.85, 7.18], [4.43, 1.85, 7.6], [1.18, 5.52, 7.9], [1.82, 3.72, 8.36], [1.82, 14.68, 8.36], [2.48, 1.85, 8.65], [4.24, 5.53, 8.63], [5.12, 0.32, 9.4], [5.12, 3.36, 9.4], [2.25, 7.06, 10.28], [2.25, 3.98, 10.28], [3.47, 1.84, 10.64], [4.98, 5.52, 10.95], [0.56, 3.68, 11.32], [0.56, 14.71, 11.32], [1.33, 1.84, 11.59], [2.97, 5.52, 12.01], [4.04, 0.35, 12.43], [4.04, 3.33, 12.43], [1.29, 7.01, 13.2], [1.29, 4.03, 13.2], [2.44, 1.84, 13.57], [4.0, 5.52, 14.06], [4.77, 3.68, 14.31], [4.77, 0.0, 14.31], [0.38, 1.84, 14.56], [1.94, 5.52, 15.06], [3.09, 0.35, 15.42], [3.09, 3.33, 15.42], [0.34, 7.01, 16.2], [0.34, 4.03, 16.2], [1.49, 1.84, 16.56], [3.04, 5.52, 17.06], [3.82, 3.68, 17.31], [3.82, 0.0, 17.31], [4.6, 1.84, 17.56], [0.99, 5.52, 18.05], [2.13, 0.35, 18.42], [2.13, 3.33, 18.42], [4.55, 7.01, 19.19], [4.55, 4.03, 19.19], [0.53, 1.84, 19.56], [2.09, 5.52, 20.05], [2.86, 3.68, 20.3], [2.86, 0.0, 20.3], [3.64, 1.84, 20.55], [0.03, 5.52, 21.05], [1.18, 0.35, 21.41], [1.18, 3.33, 21.41], [3.6, 7.01, 22.18], [3.6, 4.03, 22.18], [4.74, 1.84, 22.55], [1.13, 5.52, 23.05], [1.91, 3.68, 23.29], [1.91, 0.0, 23.29], [2.69, 1.84, 23.54], [4.24, 5.52, 24.04], [0.22, 0.35, 24.4], [0.22, 3.33, 24.4], [2.67, 6.99, 25.14], [2.67, 4.02, 25.15], [3.76, 1.88, 25.54], [0.32, 5.52, 25.97], [0.99, 3.67, 26.33], [0.87, 0.02, 26.33], [1.69, 1.82, 26.62], [3.49, 5.46, 26.9], [4.3, 0.35, 27.31], [4.47, 3.32, 27.33], [1.96, 7.07, 28.0], [1.86, 4.0, 28.15], [3.01, 2.0, 28.48], [4.78, 5.61, 29.01], [0.4, 4.06, 30.17], [5.11, 14.3, 29.6], [0.59, 0.96, 30.96], [2.57, 5.65, 29.44], [3.29, 14.14, 30.92], [3.15, 2.32, 30.96], [3.3, 14.56, 7.18], [3.29, 11.2, 7.18], [4.43, 9.21, 7.6], [1.18, 12.88, 7.9], [1.82, 11.08, 8.36], [1.82, 7.33, 8.36], [2.48, 9.2, 8.65], [4.24, 12.88, 8.63], [5.12, 7.68, 9.4], [5.12, 10.72, 9.4], [2.25, 14.42, 10.28], [2.25, 11.33, 10.28], [3.47, 9.2, 10.64], [4.98, 12.87, 10.95], [0.56, 11.04, 11.32], [0.56, 7.36, 11.32], [1.33, 9.2, 11.59], [2.97, 12.87, 12.01], [4.04, 7.7, 12.43], [4.04, 10.69, 12.43], [1.29, 14.37, 13.2], [1.29, 11.38, 13.2], [2.44, 9.2, 13.57], [4.0, 12.87, 14.06], [4.77, 11.04, 14.31], [4.77, 7.36, 14.31], [0.38, 9.2, 14.56], [1.94, 12.87, 15.06], [3.09, 7.7, 15.42], [3.09, 10.69, 15.42], [0.34, 14.37, 16.2], [0.34, 11.38, 16.2], [1.49, 9.2, 16.56], [3.04, 12.87, 17.06], [3.82, 11.04, 17.31], [3.82, 7.36, 17.31], [4.6, 9.2, 17.56], [0.99, 12.87, 18.05], [2.13, 7.7, 18.42], [2.13, 10.69, 18.42], [4.55, 14.37, 19.19], [4.55, 11.38, 19.19], [0.53, 9.2, 19.56], [2.09, 12.87, 20.05], [2.86, 11.04, 20.3], [2.86, 7.36, 20.3], [3.64, 9.2, 20.55], [0.03, 12.87, 21.05], [1.18, 7.7, 21.41], [1.18, 10.69, 21.41], [3.6, 14.37, 22.18], [3.6, 11.38, 22.18], [4.74, 9.2, 22.55], [1.13, 12.87, 23.05], [1.91, 11.04, 23.29], [1.91, 7.36, 23.29], [2.69, 9.2, 23.54], [4.24, 12.87, 24.04], [0.22, 7.7, 24.4], [0.22, 10.69, 24.4], [2.6, 14.38, 25.17], [2.6, 11.37, 25.17], [3.79, 9.13, 25.51], [0.17, 12.86, 26.0], [0.88, 10.97, 26.31], [1.01, 7.36, 26.3], [1.72, 9.19, 26.52], [3.28, 12.89, 26.76], [4.57, 7.74, 27.42], [4.29, 10.61, 27.24], [1.51, 14.44, 28.28], [1.5, 11.08, 28.29], [2.96, 9.07, 28.44], [4.45, 12.71, 28.68], [5.09, 11.1, 29.57], [0.16, 7.29, 29.83], [0.47, 9.44, 30.74], [2.3, 12.74, 29.44], [3.03, 8.31, 30.96], [3.26, 11.19, 30.87], [3.12, 5.3, 43.2], [3.99, 6.77, 41.04], [4.86, 5.3, 39.87], [3.14, 5.31, 38.7], [4.0, 6.78, 36.56], [3.11, 5.31, 34.41], [4.81, 5.32, 33.24], [3.93, 6.84, 32.06], [3.12, 8.24, 43.2], [3.99, 9.72, 41.04], [4.86, 8.25, 39.87], [3.14, 8.25, 38.7], [4.0, 9.72, 36.56], [3.11, 8.26, 34.42], [4.82, 8.24, 33.24], [3.97, 9.69, 32.08], [0.54, 6.77, 43.2], [1.41, 8.25, 41.04], [2.27, 6.78, 39.87], [0.55, 6.78, 38.7], [1.41, 8.25, 36.56], [0.51, 6.79, 34.4], [2.25, 6.78, 33.27], [1.42, 8.21, 32.02], [3.12, 11.19, 43.2], [3.99, 12.66, 41.04], [4.86, 11.19, 39.87], [3.14, 11.19, 38.7], [4.0, 12.66, 36.56], [3.16, 11.19, 34.38], [4.89, 11.17, 33.22], [4.07, 12.66, 32.05], [0.54, 9.71, 43.2], [1.41, 11.19, 41.04], [2.27, 9.72, 39.87], [0.55, 9.72, 38.7], [1.41, 11.19, 36.56], [0.55, 9.72, 34.39], [2.25, 9.72, 33.23], [1.42, 11.15, 32.04], [3.12, 14.13, 43.2], [3.99, 0.89, 41.04], [4.86, 14.13, 39.87], [3.14, 14.13, 38.7], [4.0, 0.89, 36.56], [3.16, 14.11, 34.39], [4.9, 14.14, 33.24], [4.01, 0.93, 32.12], [0.54, 12.66, 43.2], [1.41, 14.13, 41.04], [2.27, 12.66, 39.87], [0.55, 12.66, 38.7], [1.41, 14.14, 36.56], [0.58, 12.65, 34.39], [2.32, 12.65, 33.21], [1.43, 14.2, 32.07], [3.12, 2.36, 43.2], [3.99, 3.83, 41.04], [4.86, 2.36, 39.87], [3.14, 2.36, 38.7], [4.0, 3.84, 36.56], [3.11, 2.37, 34.41], [4.86, 2.39, 33.24], [3.97, 3.8, 32.04], [0.54, 0.89, 43.2], [1.41, 2.36, 41.04], [2.27, 0.89, 39.87], [0.55, 0.89, 38.7], [1.41, 2.36, 36.56], [0.57, 0.9, 34.4], [2.28, 0.89, 33.26], [1.45, 2.42, 31.91], [0.54, 3.83, 43.2], [1.41, 5.3, 41.04], [2.27, 3.83, 39.87], [0.55, 3.83, 38.7], [1.41, 5.31, 36.56], [0.52, 3.84, 34.4], [2.24, 3.85, 33.23], [1.31, 5.31, 32.13]], "largest_force_eV_per_A": 0.066}, "notes_on_the_results": {"warnings": ["Alone, the slab of CaPtO₃ has states deep in its gap, as a face that isn't fully reconstructed does. Its bare levels, the dipole and the work may therefore be far from a real surface's, and so may the line-up where the crystals hardly bond.", "The joined cell has rearranged, moving an atom of O in CaPtO₃ by 1.7 Å, and another search could end elsewhere.", "The crystals have begun to react or mix, and the values include that. These atoms have lost at least half of their shortest bonds to their own crystal, and are bonded to the other: 1 Pt of CaPtO₃ (from O to Ti) and 3 O of CaPtO₃ (from Pt to Ti)."]}, "run_times": ["structure search with the learned potential PET-MAD and D3 (240 atoms): 1,026 s on 16 vCPUs (AMD EPYC).", "r²SCAN+rVV10 potentials and edges of a bulk crystal in our DFT code (10 atoms): 5 s on 16 vCPUs (AMD EPYC).", "HSE06 band edges of a bulk crystal in our DFT code (10 atoms): 6 s on 16 vCPUs (AMD EPYC).", "r²SCAN+rVV10 relaxation of a slab in our DFT code, 5 runs (80 to 240 atoms): 245 to 3,974 s each on 16 vCPUs (AMD EPYC).", "r²SCAN+rVV10 single point of a slab in our DFT code, 2 runs (240 atoms): 496 to 653 s each on 60 vCPUs (Intel Xeon).", "r²SCAN+rVV10 single point of a slab in our DFT code, 3 runs (80 to 160 atoms): 107 to 377 s each on 16 vCPUs (AMD EPYC, Intel Xeon)."]}